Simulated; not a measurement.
{"formula": "YAgGa", "space_group": "Imm2", "property": "plasma frequency and Fermi velocity", "method": {"name": "r²SCAN", "program": "The DFT code and BoltzTraP2 26.3.1", "known_error": "In our tests on 28 metals, its plasma frequencies missed the measured ones by 13% in the median and were mostly too high, most of all in the magnets Fe and FeSn, at 1.7 and 2.6 times the measured."}, "notes": ["BoltzTraP2 interpolated the bands from 317 irreducible k-points. The sums over the Fermi surface are at 300 K, without spin–orbit coupling. The plasma frequency is Drude's, unscreened. All electrons are taken to have one mean free path λ, which isn't calculated. Correlations that make electrons heavier are left out."], "caution": "The crystal's structure or ground state is in some doubt; see the notes after the results.", "structure": {"cell": {"a": 4.554, "b": 7.031, "c": 7.834}, "sites": [["Y", "2a", 0, 0, 0], ["Y", "2b", 0, 0.5, 0.0529], ["Ag", "4d", 0, 0.2212, 0.3614], ["Ga", "4d", 0, 0.3002, 0.6934]], "relaxed_in": "r²SCAN", "starting_structure": "a guess, made by putting other elements into another crystal's structure, and relaxing or resizing it with learned potentials"}, "values": {"plasma_frequency_eV": 3.46, "rms_fermi_velocity_1e5_m_per_s": 5.08, "resistivity_times_mean_free_path_1e-16_ohm_m2": 22.2, "lowest_plasma_frequency_eV": 3.04, "highest_plasma_frequency_eV": 3.66, "resistivity_times_mean_free_path_along_best_axis_1e-16_ohm_m2": 17.1, "resistivity_times_mean_free_path_along_worst_axis_1e-16_ohm_m2": 29.5}, "ground_state": {"method": "r²SCAN", "program": "dft", "energy_above_hull_meV_per_atom": 0, "magnetic_order": "none"}, "notes_on_the_results": {"notes": ["The plasma frequency is 3.66 eV along b, 3.65 along a and 3.04 along c, with a root mean square of 3.46. On their own k-mesh, these sums have 0.37 states per eV and atom at the Fermi level.", "The resistivity times λ is 17.1 × 10⁻¹⁶ Ω m² along b, 23.4 along a and 29.5 along c, with a harmonic mean of 22.2.", "The remaining notes are on the crystal's structure and ground state.", "Learned potentials relaxed some other structures of this formula and put them higher, and DFT didn't calculate them, so one may still be lower."]}, "run_times": {"this_property": ["r²SCAN single point with band energies (6 atoms, 360 k-points, bands at 106 k-points): 21 s on 4 vCPUs (AMD EPYC).", "r²SCAN single point with band energies, 2 runs (6 atoms, 360 k-points): 12 s (bands at 317 k-points) and 13 s (bands at 320 k-points) on 16 vCPUs (AMD EPYC).", "BoltzTraP2, band interpolation and Boltzmann transport, 2 runs (6 atoms, 4 bands): 5 s (106 irreducible k-points) and 5 s (317 irreducible k-points) on 4 vCPUs (AMD EPYC).", "Together these used 8.7 vCPU-minutes."]}}